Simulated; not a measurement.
{"material": "Fm-3m Th(100) on Cmcm Ca₃VN₃(100)", "family": "metals on semiconductors and insulators", "design": {"substrate": "Ca3VN3", "film": "Th", "fit": 1}, "method": "One abrupt interface between two stoichiometric slabs in vacuum, at 0 K, with the film strained to the substrate. Indices are on the axes of each space group's standard setting. Each crystal was relaxed beforehand in r²SCAN+rVV10 in VASP. The learned potential PET-MAD ranked its faces and endings, and with D3 chose the arrangement, and but for magnetic metals and some other magnets set the film's thinning and inner displacements and each slab's far face, which DFT holds as they are. r²SCAN+rVV10 in our DFT code (PAW, 480 eV, dipole correction) relaxed up to 6 Å on each side of the interface, and the same atoms of each slab alone, for up to three pairs of endings. The values are those of the pair with the highest work of separation less the cost of its two cuts, which is the potential's less what the bare slabs gain in DFT. Band edges are those of the unstrained bulk crystals in HSE06, plus any spin–orbit shift from r²SCAN in VASP, lined up by the atoms' potentials in each slab's middle, and followed to the interface along any field there.", "check_against_measurements": {"summary": "The barriers were compared with published measurements on 249 pairs, whatever face was measured and with a pair's two barriers related by its measured gap, and were 0.45 eV off for electrons and 0.53 for holes (root mean square), with the largest misses on wide gaps. Their differences between two substrates under one metal beat predicting none, though for electrons only narrowly without the gaps of over 5 eV, but those between two metals on one substrate didn't: they were 0.44 eV off against 0.38, though 70% of those measured at 0.2 eV or more had the right sign. The works were compared with those of 62 pairs, mostly from liquid drops on ceramics or glass and then raised by 28% (the median by which the solid metals' calculated surface energies exceed their liquids' measured surface tensions), and were 0.76 J/m² too high on average, most of all on nitrides, SiC and diamond, and their differences were worse than predicting none (1.04 against 0.54 J/m²). The dipole is unchecked. Where two metals' barriers were calculated to differ by 0.65 eV or more, the measured difference was typically a third of that, so a ranking of metals is the calculation's, and may not hold in real contacts. The 25 electron barriers that were calculated at 0.6 eV or less, with 1.5 eV or more for holes, were 0.5 eV too low on average. About a fifth of the library was added after this comparison: most of its magnets, ordered alloys and semimetals, every crystal of over 24 atoms, and those with Pr, Nd or a noble gas. Eleven electron barriers with those metals, seven of them Cr's, were then 0.77 eV off, or 0.43 without Cr on BN, which was 2.2 eV too low. Three more were stopped unfinished.", "properties": {"electron barrier": {"bar": "missed, with an error in a change of substrate of 0.63 eV, against a bar of 0.40 and 1.31 for predicting no change", "least_change_taken_as_resolved": "0.65 eV"}, "hole barrier": {"bar": "missed, with an error in a change of substrate of 0.80 eV, against a bar of 0.40 and 1.71 for predicting no change", "least_change_taken_as_resolved": "0.8 eV"}}, "failed": {"a barrier's change between two metals on one substrate": "an error of 0.44 eV, against a bar of 0.40 and 0.38 for predicting no change", "work of separation": "an error in a change of 1.04 J/m², against a bar of 0.45 and 0.54 for predicting no change"}}, "known_limit": "Against measurements of liquid metals on crystals with a gap, this method's works of separation did worse than predicting no change. They are those of ideal, clean faces, and can be many times the measured ones, above all on diamond, SiC and nitrides.", "warnings": ["Nothing tests how far the two crystals would react in time, or whether this interface could be grown. Other faces, endings or oxygen contents can give very different values."], "substrate": {"formula": "Ca3VN3", "space_group": "Cmcm", "lattice_lengths_A": [8.495, 10.317, 5.046], "face": "(100)", "cells_in_the_ending": 1, "outer_planes_before_relaxing": "Ca₂N₂, Ca₂V₂N₂ at 1.8 Å", "on_the_relaxed_bare_face": "each element's outermost atom lies at a depth of 0.0 Å for Ca, 0.3 Å for N and 1.8 Å for V", "hse06_gap_eV": 1.91, "r2scan_rvv10_gap_without_spin_orbit_coupling_eV": 1.05, "spin_orbit_coupling_included": false, "bare_ionisation_energy_eV": 2.71, "bare_electron_affinity_eV": 0.81}, "film": {"formula": "Th", "space_group": "Fm-3m", "lattice_lengths_A": [5.022, 5.022, 5.022], "face": "(100)", "cells_in_the_ending": 1, "outer_planes_before_relaxing": "Th, Th at 2.5 Å", "note": "The lattice lengths are the unstrained crystal's, and the bare levels the strained film's.", "bare_work_function_eV": 3.39}, "fit": "4 cells of Th(100) on 1 of Ca₃VN₃(100), with [001] along [001], in 52.1 Å² and 104 atoms; the film is strained by +2.7% and +0.5% in the plane and −1.3% along its normal", "values": {"electron_barrier_eV": 0.72, "hole_barrier_eV": 1.18, "work_of_separation_J_per_m2": 1.41, "shortest_distance_across_A": 2.29, "interface_dipole_eV": 1.85}, "standard_errors": {}, "definitions": {"electron_barrier_eV": "The substrate's conduction edge less the Fermi level.", "hole_barrier_eV": "The Fermi level less the substrate's valence edge.", "work_of_separation_J_per_m2": "The energy to part the interface into two relaxed slabs, with the film still strained.", "shortest_distance_across_A": "The shortest distance between an atom of the substrate and one of the film.", "interface_dipole_eV": "How far joining raises the film's levels against the substrate's, from where a common vacuum level puts them."}, "search": ["the learned potential PET-MAD, with D3's dispersion, relaxed 32 placings, and has a work of separation of 1.42 J/m² for this one", "Ca₃VN₃ ends, before relaxing and in one cell of its face, in Ca₂N₂, Ca₂V₂N₂ at 1.8 Å"], "other_endings": [], "bonding": "shortest distance across 2.29 Å (Th–N, the film's atom first); contacts within 1.17 times their covalent radii and 0.7 Å of both atoms' shortest: Th–N 3.8 per nm² at 2.29–2.30 Å, Th–Ca 7.7 per nm² at 3.96–4.26 Å", "structure": {"cell_A": [[5.046, 0.0, 0.0], [0.0, 10.317, 0.0], [0.0, 0.0, 50.4]], "symbols": "Ca Ca N N Ca Ca V V N N N N Ca Ca Ca Ca N N Ca Ca V V N N N N Ca Ca Ca Ca N N Ca Ca V V N N N N Ca Ca Ca Ca N N Ca Ca V V N N N N Ca Ca Ca Ca N N Ca Ca V V N N N N Ca Ca Ca Ca N N Ca Ca V V N N N N Ca Ca Th Th Th Th Th Th Th Th Th Th Th Th Th Th Th Th Th Th Th Th", "substrate_atoms": 84, "positions_from_the_learned_potential_A": [[3.78, 1.05, 7.08], [1.25, 9.26, 7.09], [3.77, 9.15, 7.37], [1.25, 1.17, 7.37], [1.26, 6.21, 8.99], [3.78, 4.1, 9.0], [1.26, 2.07, 8.9], [3.78, 8.24, 8.9], [1.25, 3.87, 8.99], [3.77, 6.44, 8.98], [1.26, 1.3, 10.54], [3.78, 9.01, 10.55], [1.26, 9.14, 10.71], [3.78, 1.16, 10.71], [3.78, 6.37, 11.35], [1.26, 3.95, 11.35], [3.78, 3.89, 11.5], [1.25, 6.43, 11.5], [1.26, 1.12, 13.12], [3.78, 9.2, 13.12], [1.26, 7.19, 13.12], [3.78, 3.12, 13.12], [1.26, 9.01, 13.12], [3.78, 1.31, 13.12], [1.26, 6.44, 14.77], [3.78, 3.88, 14.77], [1.26, 3.97, 14.94], [3.78, 6.35, 14.94], [3.78, 1.19, 15.56], [1.26, 9.12, 15.56], [3.78, 9.03, 15.73], [1.26, 1.28, 15.73], [1.26, 6.28, 17.37], [3.78, 4.04, 17.37], [1.26, 2.03, 17.37], [3.78, 8.28, 17.37], [1.26, 3.85, 17.37], [3.78, 6.47, 17.37], [1.26, 1.28, 19.01], [3.78, 9.03, 19.01], [1.26, 9.12, 19.19], [3.78, 1.19, 19.19], [3.78, 6.35, 19.8], [1.26, 3.97, 19.8], [3.78, 3.88, 19.98], [1.26, 6.44, 19.98], [1.26, 1.12, 21.62], [3.78, 9.2, 21.62], [1.26, 7.19, 21.62], [3.78, 3.12, 21.62], [1.26, 9.01, 21.62], [3.78, 1.31, 21.62], [1.26, 6.44, 23.26], [3.78, 3.88, 23.26], [1.26, 3.97, 23.43], [3.78, 6.35, 23.43], [3.78, 1.19, 24.05], [1.26, 9.12, 24.05], [3.78, 9.03, 24.22], [1.26, 1.28, 24.22], [1.26, 6.28, 25.87], [3.78, 4.04, 25.87], [1.26, 2.03, 25.87], [3.78, 8.28, 25.87], [1.26, 3.85, 25.87], [3.78, 6.47, 25.87], [1.26, 1.28, 27.5], [3.78, 9.03, 27.5], [1.26, 9.13, 27.64], [3.78, 1.18, 27.63], [3.78, 6.37, 28.27], [1.26, 3.96, 28.27], [3.78, 3.87, 28.49], [1.26, 6.46, 28.49], [1.26, 1.05, 30.07], [3.78, 9.29, 30.1], [1.26, 7.26, 30.11], [3.79, 3.07, 30.1], [1.26, 9.02, 29.96], [3.78, 1.3, 29.96], [1.26, 6.41, 31.75], [3.78, 3.93, 31.74], [1.26, 4.08, 31.78], [3.78, 6.26, 31.8], [1.26, 1.29, 43.32], [3.79, 1.29, 41.07], [1.27, 1.28, 38.81], [3.79, 1.42, 36.63], [1.26, 1.1, 34.41], [1.26, 6.45, 43.32], [3.79, 6.45, 41.07], [1.27, 6.44, 38.81], [3.79, 6.3, 36.33], [1.26, 6.92, 33.97], [3.79, 3.87, 43.32], [1.27, 3.87, 41.07], [3.79, 3.86, 38.81], [1.27, 4.01, 36.33], [3.79, 3.4, 33.96], [3.79, 9.03, 43.32], [1.27, 9.03, 41.07], [3.79, 9.02, 38.81], [1.27, 8.9, 36.64], [3.79, 9.21, 34.43]], "relaxed_positions_A": [[3.78, 1.05, 7.08], [1.25, 9.26, 7.09], [3.77, 9.15, 7.37], [1.25, 1.17, 7.37], [1.26, 6.21, 8.99], [3.78, 4.1, 9.0], [1.26, 2.07, 8.9], [3.78, 8.24, 8.9], [1.25, 3.87, 8.99], [3.77, 6.44, 8.98], [1.26, 1.3, 10.54], [3.78, 9.01, 10.55], [1.26, 9.14, 10.71], [3.78, 1.16, 10.71], [3.78, 6.37, 11.35], [1.26, 3.95, 11.35], [3.78, 3.89, 11.5], [1.25, 6.43, 11.5], [1.26, 1.12, 13.12], [3.78, 9.2, 13.12], [1.26, 7.19, 13.12], [3.78, 3.12, 13.12], [1.26, 9.01, 13.12], [3.78, 1.31, 13.12], [1.26, 6.44, 14.77], [3.78, 3.88, 14.77], [1.26, 3.97, 14.94], [3.78, 6.35, 14.94], [3.78, 1.19, 15.56], [1.26, 9.12, 15.56], [3.78, 9.03, 15.73], [1.26, 1.28, 15.73], [1.26, 6.28, 17.37], [3.78, 4.04, 17.37], [1.26, 2.03, 17.37], [3.78, 8.28, 17.37], [1.26, 3.85, 17.37], [3.78, 6.47, 17.37], [1.26, 1.28, 19.01], [3.78, 9.03, 19.01], [1.26, 9.12, 19.19], [3.78, 1.19, 19.19], [3.78, 6.35, 19.8], [1.26, 3.97, 19.8], [3.78, 3.88, 19.98], [1.26, 6.44, 19.98], [1.26, 1.12, 21.62], [3.78, 9.2, 21.62], [1.26, 7.19, 21.62], [3.78, 3.12, 21.62], [1.26, 9.01, 21.62], [3.78, 1.31, 21.62], [1.26, 6.44, 23.26], [3.78, 3.88, 23.26], [1.26, 3.97, 23.43], [3.78, 6.35, 23.43], [3.78, 1.19, 24.05], [1.26, 9.12, 24.05], [3.78, 9.03, 24.22], [1.26, 1.28, 24.22], [1.26, 6.28, 25.87], [3.78, 4.04, 25.87], [1.26, 2.03, 25.87], [3.78, 8.28, 25.87], [1.26, 3.85, 25.87], [3.78, 6.47, 25.87], [1.26, 1.29, 27.5], [3.79, 9.02, 27.5], [1.26, 9.14, 27.66], [3.79, 1.16, 27.65], [3.79, 6.4, 28.3], [1.26, 3.94, 28.3], [3.79, 3.88, 28.52], [1.26, 6.45, 28.52], [1.26, 1.04, 30.17], [3.79, 9.29, 30.24], [1.26, 7.24, 30.12], [3.78, 3.07, 30.11], [1.26, 9.01, 30.01], [3.78, 1.31, 29.99], [1.26, 6.36, 31.76], [3.78, 3.93, 31.77], [1.26, 4.04, 31.84], [3.79, 6.25, 31.84], [1.26, 1.27, 43.65], [3.79, 1.27, 41.4], [1.26, 1.26, 39.14], [3.79, 1.3, 36.77], [1.26, 1.02, 34.42], [1.26, 6.43, 43.65], [3.79, 6.42, 41.4], [1.26, 6.42, 39.14], [3.79, 6.36, 36.58], [1.26, 6.94, 33.99], [3.78, 3.85, 43.65], [1.26, 3.85, 41.4], [3.79, 3.84, 39.14], [1.26, 3.89, 36.57], [3.79, 3.33, 33.98], [3.78, 9.01, 43.65], [1.26, 9.0, 41.4], [3.79, 9.0, 39.14], [1.26, 8.97, 36.78], [3.79, 9.21, 34.46]], "largest_force_eV_per_A": 0.055}, "run_times": ["structure search with the learned potential PET-MAD and D3 (104 atoms): 164 s on 16 vCPUs (AMD EPYC).", "r²SCAN+rVV10 potentials and edges of a bulk crystal in our DFT code (14 atoms): 5 s on 16 vCPUs (AMD EPYC).", "HSE06 band edges of a bulk crystal in our DFT code (14 atoms): 10 s on 16 vCPUs (AMD EPYC).", "r²SCAN+rVV10 relaxation of a slab in our DFT code (104 atoms): 1,599 s on 16 vCPUs (Intel Xeon).", "r²SCAN+rVV10 single point of a slab in our DFT code, 2 runs (84 to 104 atoms): 162 to 712 s each on 16 vCPUs (Intel Xeon).", "r²SCAN+rVV10 relaxation of a slab in our DFT code (84 atoms): 157 s on 16 vCPUs (Intel Xeon).", "r²SCAN+rVV10 relaxation of a slab in our DFT code (20 atoms): 129 s on 16 vCPUs (Intel Xeon).", "r²SCAN+rVV10 single point of a slab in our DFT code (20 atoms): 148 s on 16 vCPUs (Intel Xeon)."]}